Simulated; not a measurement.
{"reaction": "SiCl(CH3)3 + Si2H6 → SiH(CH3)3 + SiH3SiH2Cl", "what": "Exchange of ligands in the gas: Cl on Si changes places with H on the Si of Si2H6.", "about": "One reaction of two uncharged molecules in the gas. The first is a precursor for atomic layer or chemical vapour deposition, a fragment of one or the product of its earlier exchanges, and the other a co-reactant, etchant, by-product or radical that it may meet. Such reactions run where doses overlap, and are only analogues of those on a surface. The reaction was listed by rule, so the same pair may react faster in another way, and its molecules may never have been made. Each is taken as a monomer, though some, such as BH3 and many of Al's, dimerise. Formulas show which atoms are joined, and no multiple bonds.", "method": {"program": "PySCF 2.15.1, in Gaussian basis sets with density fitting. Elements beyond Kr have scalar-relativistic core potentials, and lighter ones no relativity.", "search": "The learned potential OrbMol-v2 searched each molecule's shapes, conformers and spins. It sought the path from random guesses with the bonds half made, and by drawing the free molecules together, and followed each saddle down on both sides. Isomers of one complex are taken to interconvert freely.", "structures": "The lowest few forms of each molecule and the lowest path's saddles were relaxed in ωB97X-D3(BJ), in def2-TZVP with def2-SVP on C and H. So were that path's intermediates, and the reactants' complex and the deepest one where the potential binds them by over 34 kJ/mol, in one whole spin. That functional also gave the harmonic vibrations (by finite differences), the dipoles, the Mayer bond orders and the Hirshfeld charges, whose free atoms are spherical, spin-restricted Hartree–Fock ones.", "energies": "Single points on those structures in def2-TZVPD, with no counterpoise correction. ωB97M-V is the main method, and each molecule has the spin that is lowest in it. Open shells are unrestricted, and so is a singlet saddle, pair's complex or molecule with a partly filled d shell, where ωB97X-D3(BJ) finds that lower. Those states were tested for stability only in that functional, from which the others start. The d⁰ molecules of Cr, Ru and Os were tested too, unless a doubt says otherwise, but are taken as open shells only where all four functionals prefer that by 8 kJ/mol or more, since exact exchange favours it. Other singlet molecules are restricted and untested. r²SCAN has no exact exchange, and usually puts barriers too low. Spin–orbit coupling is left out, but for the levels of free O, OH and halogen atoms, which are from separate first-order PBE0 runs in our DFT code.", "CCSD(T)": "On restricted Hartree–Fock orbitals with a frozen core, in def2-TZVPP, plus MP2's change on going to def2-QZVPP. It isn't extrapolated to a complete basis. Transition metals' outer s and p shells, and the d shells of Ga to Br and In to I, are correlated in these valence bases with no counterpoise correction, which overbinds their saddles and complexes (by up to 26 kJ/mol, or 39%, in a few tests in MP2).", "thermal_terms": "Ideal gases at 1 bar, of rigid rotors with unscaled harmonic vibrations, each in one conformer. The entropy of modes under about 100 cm⁻¹ is damped by Grimme's formula. All the methods share these terms.", "rates": "Transition-state theory from the free reactants over each saddle, with Eckart's tunnelling. That is in series with their meeting, as hard spheres 5 Å across, and with the products' parting, by detailed balance with such a meeting (or for a single product, with its falling apart at kT/h). They're forward rates, in the limit of high pressure, with any complex in a steady state. An error of 10 kJ/mol changes one eightfold at 300 °C. The shared entropies' error can be tenfold too, and isn't in the spread."}, "known_errors": ["Against measurements on small molecules, ωB97M-V missed three of our five marks. Its reaction enthalpies are off by 7 kJ/mol on average (8%) in 27 cases with no transition metal, which passed, and by 20 (24%) in 14 with one, which missed. Its 16 rates of abstraction are off threefold on average, which passed. Its 12 other rates are off twentyfold, and their changes between like cases by 106%, which missed. The worst are its only two of transition metals: Ti(NMe2)4 with NH3 is ten million times too slow, for no known reason, and Fe(CO)4 with H2, which changes spin, 20,000 times too fast. Its 20 activation energies are off by 7 kJ/mol (42%), which missed. In that order CCSD(T), which lacks that Ti case, is off by 6%, 16%, elevenfold, eightfold and 21%. Four more cases have no calculated rate. Nearly all the rates are of silanes and germanes, and none is of Mo, W, Ru, Rh or Ir, nor of an exchange between centres, a silylation, an addition to an oxo or a transfer of O.", "In 47 random cases with a rate, most of them small, a separate search from other random starts gave one over ten times higher in 1 (2%), by 300,000 times, and over ten times lower in 2.", "DFT refines only the potential's lowest saddle for a stage, unless that fails. "], "molecules": {"SiCl(CH3)3": {"spin": "singlet", "reacting_bonds": ["Si–Cl 2.08 Å, order 1.09"], "charges_e": ["Si +0.39"], "dipole_D": 2.32, "symmetry_number": 3}, "Si2H6": {"spin": "singlet", "reacting_bonds": ["Si–H 1.49 Å, order 0.95"], "charges_e": ["Si +0.20"], "dipole_D": 0.0, "symmetry_number": 6}, "SiH(CH3)3": {"spin": "singlet", "reacting_bonds": ["Si–H 1.49 Å, order 0.94"], "charges_e": ["Si +0.36"], "dipole_D": 0.64, "symmetry_number": 3}, "SiH3SiH2Cl": {"spin": "singlet", "reacting_bonds": ["Si–Cl 2.06 Å, order 1.11"], "charges_e": ["Si +0.25"], "dipole_D": 1.44, "symmetry_number": 1}}, "reaction_enthalpy_at_298_K_kJ_mol": {"ωB97M-V": 30.1, "PW6B95-D3(BJ)": 28.2, "PBE0-D3(BJ)": 29.4, "r²SCAN-D4": 30.6, "CCSD(T)": 29.1, "range": "2.4 kJ/mol, 8% of their mean size", "signs": "agree"}, "of_which_zero_point_kJ_mol": 2.3, "reaction_entropy_at_298_K_J_mol_K": 16.6, "ωB97M-V_reaction_free_energy_at_1_bar_kJ_mol": {"100 °C": 24.1, "200 °C": 22.7, "300 °C": 21.5, "400 °C": 20.3}, "paths": [{"whole_spin": "singlet", "tries": 128, "path": "The lowest found. A lower one may exist.", "stages": [{"saddle_between": "the reactants' complex and the products' complex, by descents on the potential, whose saddle is like this one", "imaginary_mode_cm-1": "168i", "enthalpy_over_the_free_reactants_at_298_K_kJ_mol": {"ωB97M-V": 181.4, "PW6B95-D3(BJ)": 173.1, "PBE0-D3(BJ)": 173.5, "r²SCAN-D4": 178.0, "CCSD(T)": 192.3, "range": "19.2 kJ/mol, 11% of their mean size", "signs": "agree"}, "of_which_zero_point_kJ_mol": 6.7, "entropy_at_298_K_J_mol_K": -155.1, "parting": ["Si–Cl 2.67 Å, order 0.36", "Si–H 1.57 Å, order 0.53"], "forming": ["Si–H 1.65 Å, order 0.41", "Si–Cl 2.59 Å, order 0.40"], "other_bonds_between_the_two": ["Si–Si 2.95 Å, order 0.19"], "charge_on_the_first_reactants_atoms_e": -0.02, "structure_Å": "C 0.00 0.00 0.00; H 0.96 0.25 -0.47; H -0.65 -0.46 -0.76; H 0.20 -0.72 0.81; Si -0.82 1.53 0.65; C -1.99 1.49 2.09; H -1.72 0.69 2.79; H -3.02 1.36 1.73; H -1.93 2.44 2.65; C -1.76 2.28 -0.80; H -1.10 2.45 -1.67; H -2.22 3.24 -0.54; H -2.56 1.59 -1.12; Cl 1.08 1.43 2.52; Si 1.97 4.43 2.77; H 2.44 5.82 2.49; H 0.69 4.52 3.53; H 3.00 3.71 3.55; Si 1.53 3.30 0.79; H 0.01 2.95 0.66; H 2.44 2.30 0.20; H 1.35 4.31 -0.32"}]}], "rates": {"°C": [100, 200, 300, 400], "log10_rate_constant_cm3_per_molecule_and_s": {"ωB97M-V": [-40.0, -34.5, -31.0, -28.4], "PW6B95-D3(BJ)": [-38.8, -33.6, -30.2, -27.8], "PBE0-D3(BJ)": [-38.9, -33.7, -30.2, -27.8], "r²SCAN-D4": [-39.5, -34.2, -30.7, -28.2], "CCSD(T)": [-41.5, -35.7, -32.0, -29.3], "range": [2.7, 2.1, 1.8, 1.5]}, "ωB97M-V_log10_chance_per_collision": [-30.5, -25.1, -21.6, -19.1], "ωB97M-V_limited_at_300_°C_by": "a saddle", "ωB97M-V_tunnelling_factor_at_the_highest_saddle": [1.0, 1.0, 1.0, 1.0]}, "run_times": ["search over shapes, conformers and spins, with the learned potential OrbMol-v2, 4 runs (8 to 14 atoms): 12 to 29 s each on 4 vCPUs (AMD EPYC, Intel Xeon).", "ωB97X-D3(BJ) relaxations and vibrations, and single points in four functionals, in PySCF (14 atoms): 279 s on 8 vCPUs (Intel Xeon).", "ωB97X-D3(BJ) relaxations and vibrations, and single points in four functionals, in PySCF, 3 runs (8 to 14 atoms): 60 to 213 s each on 4 vCPUs (AMD EPYC, Intel Xeon).", "search for a reaction's path, with the learned potential OrbMol-v2, 2 runs (22 atoms): 449 to 916 s each on 16 vCPUs (AMD EPYC).", "ωB97X-D3(BJ) saddle search and vibrations, and single points in four functionals, in PySCF (22 atoms): 1,591 s on 8 vCPUs (AMD EPYC).", "CCSD(T) in a triple-zeta basis, and MP2 in that and a quadruple-zeta one, in PySCF (22 atoms): 3,542 s on 32 vCPUs (Intel Xeon).", "CCSD(T) in a triple-zeta basis, and MP2 in that and a quadruple-zeta one, in PySCF (14 atoms): 504 s on 16 vCPUs (AMD EPYC).", "CCSD(T) in a triple-zeta basis, and MP2 in that and a quadruple-zeta one, in PySCF, 2 runs (8 atoms): 59 to 179 s each on 4 vCPUs (AMD EPYC).", "CCSD(T) in a triple-zeta basis, and MP2 in that and a quadruple-zeta one, in PySCF (14 atoms): 525 s on 8 vCPUs (Intel Xeon)."]}